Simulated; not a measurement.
{"formula": "Ru6AlSi5", "space_group": "Immm", "property": "plasma frequency and Fermi velocity", "method": {"name": "r²SCAN", "program": "The DFT code and BoltzTraP2 26.3.1", "known_error": "In our tests on 28 metals, its plasma frequencies missed the measured ones by 13% in the median and were mostly too high, most of all in the magnets Fe and FeSn, at 1.7 and 2.6 times the measured."}, "notes": ["BoltzTraP2 interpolated the bands from 4232 irreducible k-points. The sums over the Fermi surface are at 300 K, without spin–orbit coupling. The plasma frequency is Drude's, unscreened. All electrons are taken to have one mean free path λ, which isn't calculated. Correlations that make electrons heavier are left out."], "structure": {"cell": {"a": 4.126, "b": 5.841, "c": 12.381}, "sites": [["Ru", "4g", 0, 0.2567, 0], ["Ru", "8l", 0, 0.2466, 0.3308], ["Al", "2b", 0, 0.5, 0.5], ["Si", "2c", 0.5, 0.5, 0], ["Si", "4i", 0, 0, 0.163], ["Si", "4j", 0.5, 0, 0.3325]], "relaxed_in": "r²SCAN", "starting_structure": "a guess, made by putting other elements into another crystal's structure, and relaxing or resizing it with learned potentials"}, "values": {"plasma_frequency_eV": 5.82, "rms_fermi_velocity_1e5_m_per_s": 10.4, "resistivity_times_mean_free_path_1e-16_ohm_m2": 15.5, "lowest_plasma_frequency_eV": 5.69, "highest_plasma_frequency_eV": 5.89, "resistivity_times_mean_free_path_along_best_axis_1e-16_ohm_m2": 15.2, "resistivity_times_mean_free_path_along_worst_axis_1e-16_ohm_m2": 16.0}, "ground_state": {"method": "r²SCAN", "program": "dft", "energy_above_hull_meV_per_atom": 0, "magnetic_order": "none"}, "notes_on_the_results": {"notes": ["The plasma frequency is 5.89 eV along a, 5.86 along b and 5.69 along c, with a root mean square of 5.82. On their own k-mesh, these sums have 0.15 states per eV and atom at the Fermi level.", "The resistivity times λ is 15.2 × 10⁻¹⁶ Ω m² along a, 15.3 along b and 16.0 along c, with a harmonic mean of 15.5."]}, "run_times": {"this_property": ["r²SCAN single point with band energies, 12 runs (12 atoms, 320 k-points): from 7 s (bands at 93 k-points) to 27 s (bands at 1,411 k-points) on 16 vCPUs (AMD EPYC), summing to 3.6 min.", "BoltzTraP2, band interpolation and Boltzmann transport, 4 runs (12 atoms, 5 bands): from 13 s (93 irreducible k-points) to 33 s (1,634 irreducible k-points) on 4 vCPUs (AMD EPYC), summing to 81 s.", "BoltzTraP2, band interpolation and Boltzmann transport (12 atoms, 5 bands, 4,232 irreducible k-points): 61 s on 32 vCPUs (Intel Xeon).", "Together these used 95 vCPU-minutes."]}}